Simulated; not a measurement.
{"material": "R-3m Bi₄Se₃(0001) on Cm ScAl₃N₄(010) [wurtzite (11-20)]", "family": "metals on semiconductors and insulators", "design": {"substrate": "ScAl3N4", "film": "Bi4Se3", "fit": 1}, "method": "One abrupt interface between two stoichiometric slabs in vacuum, at 0 K, with the film strained to the substrate. Indices are on the axes of each space group's standard setting. Each crystal was relaxed beforehand in r²SCAN+rVV10 in VASP. The learned potential PET-MAD ranked its faces and endings, and with D3 chose the arrangement, and but for magnetic metals and some other magnets set the film's thinning and inner displacements and each slab's far face, which DFT holds as they are. r²SCAN+rVV10 in our DFT code (PAW, 480 eV, dipole correction) relaxed up to 6 Å on each side of the interface, and the same atoms of each slab alone, for up to three pairs of endings. The values are those of the pair with the highest work of separation less the cost of its two cuts, which is the potential's less what the bare slabs gain in DFT. Band edges are those of the unstrained bulk crystals in HSE06, plus any spin–orbit shift from r²SCAN in VASP, lined up by the atoms' potentials in each slab's middle, and followed to the interface along any field there.", "check_against_measurements": {"summary": "The barriers were compared with published measurements on 249 pairs, whatever face was measured and with a pair's two barriers related by its measured gap, and were 0.45 eV off for electrons and 0.53 for holes (root mean square), with the largest misses on wide gaps. Their differences between two substrates under one metal beat predicting none, though for electrons only narrowly without the gaps of over 5 eV, but those between two metals on one substrate didn't: they were 0.44 eV off against 0.38, though 70% of those measured at 0.2 eV or more had the right sign. The works were compared with those of 62 pairs, mostly from liquid drops on ceramics or glass and then raised by 28% (the median by which the solid metals' calculated surface energies exceed their liquids' measured surface tensions), and were 0.76 J/m² too high on average, most of all on nitrides, SiC and diamond, and their differences were worse than predicting none (1.04 against 0.54 J/m²). The dipole is unchecked. Where two metals' barriers were calculated to differ by 0.65 eV or more, the measured difference was typically a third of that, so a ranking of metals is the calculation's, and may not hold in real contacts. The 25 electron barriers that were calculated at 0.6 eV or less, with 1.5 eV or more for holes, were 0.5 eV too low on average. About a fifth of the library was added after this comparison: most of its magnets, ordered alloys and semimetals, every crystal of over 24 atoms, and those with Pr, Nd or a noble gas. Eleven electron barriers with those metals, seven of them Cr's, were then 0.77 eV off, or 0.43 without Cr on BN, which was 2.2 eV too low. Three more were stopped unfinished.", "properties": {"electron barrier": {"bar": "missed, with an error in a change of substrate of 0.63 eV, against a bar of 0.40 and 1.31 for predicting no change", "least_change_taken_as_resolved": "0.65 eV"}, "hole barrier": {"bar": "missed, with an error in a change of substrate of 0.80 eV, against a bar of 0.40 and 1.71 for predicting no change", "least_change_taken_as_resolved": "0.8 eV"}}, "failed": {"a barrier's change between two metals on one substrate": "an error of 0.44 eV, against a bar of 0.40 and 0.38 for predicting no change", "work of separation": "an error in a change of 1.04 J/m², against a bar of 0.45 and 0.54 for predicting no change"}}, "known_limit": "Against measurements of liquid metals on crystals with a gap, this method's works of separation did worse than predicting no change. They are those of ideal, clean faces, and can be many times the measured ones, above all on diamond, SiC and nitrides. Our DFT code often warns that a k-mesh, which is shifted off Γ, lacks the crystal's symmetry. For 107 bulk crystals with that warning, the HSE06 gaps were within 0.1 eV of VASP's. Its effect on the slabs is untested.", "warnings": ["ScAl₃N₄ is a small ordered cell, which stands for a crystal whose mixed atoms are usually disordered. Its gap and band edges may differ from a random one's by a few tenths of an eV.", "Nothing tests how far the two crystals would react in time, or whether this interface could be grown. Other faces, endings or oxygen contents can give very different values."], "caution": "Some of these results are doubtful; see the notes after them.", "substrate": {"formula": "ScAl3N4", "space_group": "Cm", "lattice_lengths_A": [11.554, 3.202, 5.592], "face": "(010)", "cells_in_the_ending": 1, "outer_planes_before_relaxing": "ScAl₃N₄, ScAl₃N₄ at 1.6 Å", "on_the_relaxed_bare_face": "each element's outermost atom lies at a depth of 0.0 Å for Sc, 0.1 Å for N and 0.4 Å for Al", "hse06_gap_eV": 5.04, "r2scan_rvv10_gap_without_spin_orbit_coupling_eV": 4.23, "spin_orbit_coupling_included": false, "bare_ionisation_energy_eV": 6.02, "bare_electron_affinity_eV": 0.98}, "film": {"formula": "Bi4Se3", "space_group": "R-3m", "lattice_lengths_A": [4.275, 4.275, 40.73], "face": "(0001)", "cells_in_the_ending": 1, "outer_planes_before_relaxing": "Se, Bi at 1.5 Å", "on_the_relaxed_bare_face": "each element's outermost atom lies at a depth of 0.0 Å for Se and 1.4 Å for Bi", "note": "The lattice lengths are the unstrained crystal's, and the bare levels the strained film's.", "bare_work_function_eV": 5.1}, "fit": "7 cells of Bi₄Se₃(0001) on 2 of ScAl₃N₄(010), with [5-4-10] along [001], in 113.1 Å² and 241 atoms; the film is strained by +3.2% and −1.1% in the plane and −1.5% along its normal", "values": {"electron_barrier_eV": 3.57, "hole_barrier_eV": 1.47, "work_of_separation_J_per_m2": 0.66, "shortest_distance_across_A": 2.17, "interface_dipole_eV": 0.55}, "standard_errors": {"electron_barrier_eV": 0.06, "hole_barrier_eV": 0.06, "interface_dipole_eV": 0.06}, "definitions": {"electron_barrier_eV": "The substrate's conduction edge less the Fermi level.", "hole_barrier_eV": "The Fermi level less the substrate's valence edge.", "work_of_separation_J_per_m2": "The energy to part the interface into two relaxed slabs, with the film still strained.", "shortest_distance_across_A": "The shortest distance between an atom of the substrate and one of the film.", "interface_dipole_eV": "How far joining raises the film's levels against the substrate's, from where a common vacuum level puts them.", "standard_errors": "Rough allowances for tied endings, a field in a slab, charge in r²SCAN's bands or a semimetal's gap on the k-mesh. They aren't statistical, and leave out the method's own error."}, "search": ["the learned potential PET-MAD, with D3's dispersion, relaxed 64 placings of 2 pairs of endings, and has a work of separation of 0.68 J/m² for this one", "ScAl₃N₄ ends, before relaxing and in one cell of its face, in ScAl₃N₄, ScAl₃N₄ at 1.6 Å", "Bi₄Se₃ ends, before relaxing and in one cell of its face, in Se, Bi at 1.5 Å", "ScAl₃N₄'s indices are on its ordered cell's axes, and its (010) is the (11-20) face of its parent wurtzite"], "other_endings": ["in the same DFT with Bi₄Se₃ ending in Bi, Bi at 1.7 Å, which ranks 0.13 J/m² behind: electron barrier 3.02 eV, hole barrier 2.02 eV, dipole +0.48 eV and work of separation 0.53 J/m², with a bare work function of 4.48 eV for Bi₄Se₃ and Bi–N nearest across (its joined cell's furthest atom, of Bi, moved 0.66 Å)"], "bonding": "shortest distance across 2.17 Å (Bi–N, the film's atom first); contacts within 1.17 times their covalent radii and 0.7 Å of both atoms' shortest: Bi–N 0.9 per nm² at 2.17 Å, Se–Sc 3.5 per nm² at 2.69–3.35 Å, Se–Al 3.5 per nm² at 2.70–2.77 Å", "structure": {"cell_A": [[-11.184, 0.0, 0.0], [-5.592, -10.111, 0.0], [0.0, 0.0, 44.8]], "symbols": "Sc Al Al Al N N N N Sc Al Al Al N N N N Sc Al Al Al N N N N Sc Al Al Al N N N N Sc Al Al Al N N N N Sc Al Al Al N N N N Sc Al Al Al N N N N Sc Al Al Al N N N N Sc Al Al Al N N N N Sc Al Al Al N N N N Sc Al Al Al N N N N Sc Al Al Al N N N N Sc Al Al Al N N N N Sc Al Al Al N N N N Sc Al Al Al N N N N Sc Al Al Al N N N N Sc Al Al Al N N N N Sc Al Al Al N N N N Sc Al Al Al N N N N Sc Al Al Al N N N N Sc Al Al Al N N N N Sc Al Al Al N N N N Sc Al Al Al N N N N Sc Al Al Al N N N N Bi Bi Se Bi Se Bi Se Bi Bi Se Bi Se Bi Se Bi Bi Se Bi Se Bi Se Bi Bi Se Bi Se Bi Se Bi Bi Se Bi Se Bi Se Bi Bi Se Bi Se Bi Se Bi Bi Se Bi Se Bi Se", "substrate_atoms": 192, "positions_from_the_learned_potential_A": [[-8.47, -5.12, 6.87], [-6.7, -7.4, 7.45], [-8.17, -9.98, 7.32], [-6.78, -2.45, 7.35], [-6.54, -5.64, 7.15], [-8.33, -8.18, 7.24], [-6.63, -0.71, 6.95], [-8.41, -3.18, 7.23], [-11.16, -0.05, 8.55], [-9.32, -2.51, 8.69], [-11.2, -5.01, 8.64], [-9.35, -7.56, 8.69], [-9.18, -0.6, 8.68], [-11.18, -3.05, 8.7], [-9.46, -5.7, 8.56], [-11.18, -8.08, 8.74], [-8.41, -5.07, 10.22], [-6.5, -7.5, 10.33], [-8.34, -10.08, 10.29], [-6.55, -2.51, 10.32], [-6.41, -5.59, 10.29], [-8.36, -8.1, 10.29], [-6.6, -0.63, 10.22], [-8.4, -2.99, 10.31], [-11.18, -0.0, 11.88], [-9.28, -2.43, 11.88], [-11.15, -5.0, 11.88], [-9.32, -7.57, 11.88], [-9.19, -0.53, 11.88], [-11.14, -3.04, 11.88], [-9.43, -5.7, 11.88], [-11.18, -8.03, 11.88], [-8.39, -5.06, 13.48], [-6.48, -7.49, 13.48], [-8.35, -10.06, 13.48], [-6.53, -2.51, 13.48], [-6.39, -5.58, 13.48], [-8.35, -8.1, 13.48], [-6.63, -0.64, 13.48], [-8.39, -2.98, 13.48], [-11.18, -0.0, 15.08], [-9.28, -2.43, 15.08], [-11.15, -5.0, 15.08], [-9.32, -7.57, 15.08], [-9.19, -0.53, 15.08], [-11.14, -3.04, 15.08], [-9.43, -5.7, 15.08], [-11.18, -8.03, 15.08], [-8.39, -5.06, 16.68], [-6.48, -7.49, 16.68], [-8.35, -10.06, 16.68], [-6.53, -2.51, 16.68], [-6.39, -5.58, 16.68], [-8.35, -8.1, 16.68], [-6.63, -0.64, 16.68], [-8.39, -2.98, 16.68], [-11.18, -0.0, 18.28], [-9.28, -2.43, 18.28], [-11.15, -5.0, 18.28], [-9.32, -7.57, 18.28], [-9.19, -0.53, 18.28], [-11.14, -3.04, 18.28], [-9.43, -5.7, 18.28], [-11.18, -8.03, 18.28], [-8.4, -5.08, 19.92], [-6.5, -7.49, 19.85], [-8.34, -10.06, 19.87], [-6.54, -2.51, 19.86], [-6.41, -5.58, 19.87], [-8.36, -8.09, 19.87], [-6.62, -0.63, 19.9], [-8.39, -3.0, 19.86], [-0.02, -0.01, 21.58], [-9.3, -2.46, 21.43], [-11.15, -5.02, 21.48], [-9.36, -7.57, 21.45], [-9.22, -0.56, 21.43], [-11.16, -3.06, 21.44], [-9.41, -5.69, 21.59], [-11.2, -8.07, 21.43], [-8.42, -5.11, 23.27], [-6.53, -7.52, 23.01], [-8.39, -10.08, 23.05], [-6.56, -2.53, 23.05], [-6.44, -5.61, 23.09], [-8.38, -8.11, 23.03], [-6.71, -0.67, 23.15], [-8.39, -3.06, 23.03], [-5.72, -10.1, 24.91], [-9.49, -2.39, 24.4], [-11.16, -5.05, 24.55], [-9.49, -7.75, 24.51], [-9.44, -0.59, 24.49], [-11.1, -3.25, 24.46], [-9.5, -5.88, 24.99], [-11.22, -8.22, 24.52], [-2.88, -5.12, 6.87], [-12.29, -7.4, 7.45], [-13.76, -9.98, 7.32], [-12.37, -2.45, 7.35], [-12.13, -5.64, 7.15], [-13.92, -8.18, 7.24], [-1.04, -0.71, 6.95], [-2.81, -3.18, 7.23], [-5.57, -0.05, 8.55], [-3.72, -2.51, 8.69], [-5.61, -5.01, 8.64], [-14.95, -7.56, 8.69], [-3.59, -0.6, 8.68], [-5.59, -3.05, 8.7], [-3.86, -5.7, 8.56], [-5.59, -8.08, 8.74], [-2.82, -5.07, 10.22], [-12.09, -7.5, 10.33], [-13.94, -10.08, 10.29], [-12.14, -2.51, 10.32], [-12.0, -5.59, 10.29], [-13.96, -8.1, 10.29], [-1.01, -0.63, 10.22], [-2.81, -2.99, 10.31], [-5.59, -0.0, 11.88], [-3.69, -2.43, 11.88], [-5.56, -5.0, 11.88], [-14.91, -7.57, 11.88], [-3.59, -0.53, 11.88], [-5.55, -3.04, 11.88], [-3.83, -5.7, 11.88], [-5.59, -8.03, 11.88], [-13.98, -5.06, 13.48], [-12.07, -7.49, 13.48], [-13.94, -10.06, 13.48], [-12.12, -2.51, 13.48], [-11.98, -5.58, 13.48], [-13.94, -8.1, 13.48], [-1.04, -0.64, 13.48], [-2.79, -2.98, 13.48], [-5.59, -0.0, 15.08], [-3.69, -2.43, 15.08], [-5.56, -5.0, 15.08], [-14.91, -7.57, 15.08], [-3.59, -0.53, 15.08], [-5.55, -3.04, 15.08], [-3.83, -5.7, 15.08], [-5.59, -8.03, 15.08], [-13.98, -5.06, 16.68], [-12.07, -7.49, 16.68], [-13.94, -10.06, 16.68], [-12.12, -2.51, 16.68], [-11.98, -5.58, 16.68], [-13.94, -8.1, 16.68], [-1.04, -0.64, 16.68], [-2.79, -2.98, 16.68], [-5.59, -0.0, 18.28], [-3.69, -2.43, 18.28], [-5.56, -5.0, 18.28], [-14.91, -7.57, 18.28], [-3.59, -0.53, 18.28], [-5.55, -3.04, 18.28], [-3.83, -5.7, 18.28], [-5.59, -8.03, 18.28], [-13.98, -5.08, 19.9], [-12.08, -7.5, 19.86], [-13.94, -10.07, 19.88], [-12.12, -2.5, 19.87], [-11.98, -5.59, 19.88], [-13.95, -8.1, 19.86], [-1.02, -0.63, 19.91], [-2.78, -3.0, 19.84], [-5.6, -0.04, 21.55], [-3.69, -2.45, 21.4], [-5.57, -5.01, 21.47], [-14.95, -7.57, 21.43], [-3.6, -0.55, 21.43], [-5.57, -3.05, 21.43], [-3.84, -5.69, 21.54], [-5.62, -8.04, 21.42], [-13.97, -5.1, 23.19], [-12.12, -7.59, 23.05], [-14.03, -10.1, 23.07], [-12.13, -2.53, 23.07], [-12.0, -5.7, 23.05], [-13.98, -8.14, 23.02], [-1.08, -0.67, 23.21], [-2.78, -3.02, 22.99], [-5.73, -0.07, 24.84], [-3.89, -2.31, 24.28], [-5.39, -4.93, 24.49], [-15.14, -7.55, 24.37], [-3.81, -0.53, 24.49], [-5.49, -3.12, 24.47], [-3.81, -5.8, 24.77], [-5.61, -8.2, 24.42], [-5.71, -0.38, 37.93], [-7.34, -5.21, 36.21], [-6.6, -2.85, 33.67], [-5.84, -0.46, 32.2], [-8.26, -0.77, 30.37], [-6.69, -3.12, 28.74], [-5.98, -0.64, 27.46], [-4.91, -4.71, 37.93], [-6.54, -9.55, 36.21], [-5.8, -7.18, 33.67], [-5.04, -4.79, 32.2], [-7.51, -5.33, 30.46], [-5.87, -7.31, 28.55], [-5.3, -4.93, 27.19], [-1.71, -1.82, 37.93], [-14.53, -6.66, 36.21], [-2.6, -4.29, 33.67], [-1.84, -1.91, 32.2], [-4.25, -2.45, 30.43], [-2.49, -4.28, 28.45], [-1.89, -1.92, 27.0], [-12.1, -6.16, 37.93], [-8.14, -0.88, 36.21], [-12.99, -8.63, 33.67], [-12.23, -6.24, 32.2], [-14.67, -6.7, 30.32], [-12.95, -8.64, 28.71], [-12.25, -5.98, 26.79], [-8.9, -3.27, 37.93], [-10.54, -8.1, 36.21], [-9.79, -5.74, 33.67], [-9.03, -3.35, 32.2], [-11.47, -3.79, 30.29], [-9.47, -5.79, 27.16], [-8.9, -3.03, 26.95], [-8.11, -7.6, 37.93], [-4.15, -2.32, 36.21], [-8.99, -10.07, 33.67], [-8.23, -7.68, 32.2], [-10.61, -8.2, 30.42], [-3.44, -0.07, 28.52], [-7.97, -8.39, 26.67], [-15.3, -9.04, 37.93], [-11.34, -3.77, 36.21], [-10.59, -1.4, 33.67], [-15.42, -9.13, 32.2], [-6.63, -9.69, 30.4], [-10.64, -1.43, 28.6], [-15.35, -9.05, 27.22]], "relaxed_positions_A": [[-8.47, -5.12, 6.87], [-6.7, -7.4, 7.45], [-8.17, -9.98, 7.32], [-6.78, -2.45, 7.35], [-6.54, -5.64, 7.15], [-8.33, -8.18, 7.24], [-6.63, -0.71, 6.95], [-8.41, -3.18, 7.23], [-11.16, -0.05, 8.55], [-9.32, -2.51, 8.69], [-11.2, -5.01, 8.64], [-9.35, -7.56, 8.69], [-9.18, -0.6, 8.68], [-11.18, -3.05, 8.7], [-9.46, -5.7, 8.56], [-11.18, -8.08, 8.74], [-8.41, -5.07, 10.22], [-6.5, -7.5, 10.33], [-8.34, -10.08, 10.29], [-6.55, -2.51, 10.32], [-6.41, -5.59, 10.29], [-8.36, -8.1, 10.29], [-6.6, -0.63, 10.22], [-8.4, -2.99, 10.31], [-11.18, -0.0, 11.88], [-9.28, -2.43, 11.88], [-11.15, -5.0, 11.88], [-9.32, -7.57, 11.88], [-9.19, -0.53, 11.88], [-11.14, -3.04, 11.88], [-9.43, -5.7, 11.88], [-11.18, -8.03, 11.88], [-8.39, -5.06, 13.48], [-6.48, -7.49, 13.48], [-8.35, -10.06, 13.48], [-6.53, -2.51, 13.48], [-6.39, -5.58, 13.48], [-8.35, -8.1, 13.48], [-6.63, -0.64, 13.48], [-8.39, -2.98, 13.48], [-11.18, -0.0, 15.08], [-9.28, -2.43, 15.08], [-11.15, -5.0, 15.08], [-9.32, -7.57, 15.08], [-9.19, -0.53, 15.08], [-11.14, -3.04, 15.08], [-9.43, -5.7, 15.08], [-11.18, -8.03, 15.08], [-8.39, -5.06, 16.68], [-6.48, -7.49, 16.68], [-8.35, -10.06, 16.68], [-6.53, -2.51, 16.68], [-6.39, -5.58, 16.68], [-8.35, -8.1, 16.68], [-6.63, -0.64, 16.68], [-8.39, -2.98, 16.68], [-11.18, -0.0, 18.28], [-9.28, -2.43, 18.28], [-11.15, -5.0, 18.28], [-9.32, -7.57, 18.28], [-9.19, -0.53, 18.28], [-11.14, -3.04, 18.28], [-9.43, -5.7, 18.28], [-11.18, -8.03, 18.28], [-8.4, -5.08, 19.92], [-6.49, -7.49, 19.85], [-8.34, -10.05, 19.87], [-6.54, -2.5, 19.86], [-6.41, -5.58, 19.87], [-8.36, -8.08, 19.88], [-6.62, -0.63, 19.9], [-8.38, -3.01, 19.86], [-0.01, -0.02, 21.59], [-9.29, -2.46, 21.43], [-11.15, -5.01, 21.48], [-9.36, -7.57, 21.45], [-9.21, -0.56, 21.43], [-11.16, -3.05, 21.45], [-9.41, -5.69, 21.6], [-11.2, -8.08, 21.43], [-8.42, -5.12, 23.28], [-6.54, -7.53, 23.01], [-8.39, -10.08, 23.05], [-6.57, -2.53, 23.05], [-6.45, -5.61, 23.09], [-8.39, -8.11, 23.04], [-6.72, -0.67, 23.16], [-8.39, -3.07, 23.04], [-5.74, -10.11, 24.91], [-9.5, -2.38, 24.39], [-11.16, -5.04, 24.55], [-9.5, -7.75, 24.51], [-9.45, -0.59, 24.49], [-11.1, -3.24, 24.47], [-9.51, -5.89, 25.02], [-11.22, -8.24, 24.52], [-2.88, -5.12, 6.87], [-12.29, -7.4, 7.45], [-13.76, -9.98, 7.32], [-12.37, -2.45, 7.35], [-12.13, -5.64, 7.15], [-13.92, -8.18, 7.24], [-1.04, -0.71, 6.95], [-2.81, -3.18, 7.23], [-5.57, -0.05, 8.55], [-3.72, -2.51, 8.69], [-5.61, -5.01, 8.64], [-14.95, -7.56, 8.69], [-3.59, -0.6, 8.68], [-5.59, -3.05, 8.7], [-3.86, -5.7, 8.56], [-5.59, -8.08, 8.74], [-2.82, -5.07, 10.22], [-12.09, -7.5, 10.33], [-13.94, -10.08, 10.29], [-12.14, -2.51, 10.32], [-12.0, -5.59, 10.29], [-13.96, -8.1, 10.29], [-1.01, -0.63, 10.22], [-2.81, -2.99, 10.31], [-5.59, -0.0, 11.88], [-3.69, -2.43, 11.88], [-5.56, -5.0, 11.88], [-14.91, -7.57, 11.88], [-3.59, -0.53, 11.88], [-5.55, -3.04, 11.88], [-3.83, -5.7, 11.88], [-5.59, -8.03, 11.88], [-13.98, -5.06, 13.48], [-12.07, -7.49, 13.48], [-13.94, -10.06, 13.48], [-12.12, -2.51, 13.48], [-11.98, -5.58, 13.48], [-13.94, -8.1, 13.48], [-1.04, -0.64, 13.48], [-2.79, -2.98, 13.48], [-5.59, -0.0, 15.08], [-3.69, -2.43, 15.08], [-5.56, -5.0, 15.08], [-14.91, -7.57, 15.08], [-3.59, -0.53, 15.08], [-5.55, -3.04, 15.08], [-3.83, -5.7, 15.08], [-5.59, -8.03, 15.08], [-13.98, -5.06, 16.68], [-12.07, -7.49, 16.68], [-13.94, -10.06, 16.68], [-12.12, -2.51, 16.68], [-11.98, -5.58, 16.68], [-13.94, -8.1, 16.68], [-1.04, -0.64, 16.68], [-2.79, -2.98, 16.68], [-5.59, -0.0, 18.28], [-3.69, -2.43, 18.28], [-5.56, -5.0, 18.28], [-14.91, -7.57, 18.28], [-3.59, -0.53, 18.28], [-5.55, -3.04, 18.28], [-3.83, -5.7, 18.28], [-5.59, -8.03, 18.28], [-13.98, -5.08, 19.9], [-12.08, -7.5, 19.86], [-13.94, -10.06, 19.88], [-12.12, -2.5, 19.87], [-11.98, -5.6, 19.89], [-13.95, -8.09, 19.87], [-1.01, -0.62, 19.92], [-2.78, -3.01, 19.84], [-5.61, -0.05, 21.57], [-3.69, -2.45, 21.4], [-5.58, -5.0, 21.47], [-14.95, -7.57, 21.43], [-3.6, -0.55, 21.43], [-5.57, -3.04, 21.44], [-3.84, -5.69, 21.54], [-5.62, -8.05, 21.42], [-13.97, -5.11, 23.19], [-12.12, -7.59, 23.04], [-14.03, -10.09, 23.07], [-12.14, -2.53, 23.07], [-11.99, -5.7, 23.06], [-13.98, -8.14, 23.02], [-1.09, -0.67, 23.21], [-2.78, -3.04, 23.0], [-5.74, -0.08, 24.85], [-3.89, -2.32, 24.28], [-5.4, -4.93, 24.5], [-15.14, -7.55, 24.37], [-3.82, -0.53, 24.48], [-5.5, -3.12, 24.47], [-3.82, -5.8, 24.77], [-5.62, -8.2, 24.42], [-5.7, -0.38, 37.98], [-7.33, -5.21, 36.25], [-6.59, -2.85, 33.72], [-5.83, -0.46, 32.24], [-8.27, -0.78, 30.41], [-6.68, -3.12, 28.78], [-5.95, -0.62, 27.48], [-4.9, -4.71, 37.98], [-6.53, -9.54, 36.25], [-5.79, -7.18, 33.72], [-5.03, -4.79, 32.24], [-7.52, -5.32, 30.49], [-5.86, -7.3, 28.58], [-5.29, -4.92, 27.19], [-1.7, -1.82, 37.98], [-14.52, -6.65, 36.25], [-2.59, -4.29, 33.72], [-1.83, -1.9, 32.24], [-4.24, -2.44, 30.47], [-2.48, -4.29, 28.48], [-1.86, -1.9, 27.01], [-12.09, -6.15, 37.98], [-8.13, -0.88, 36.25], [-12.98, -8.62, 33.72], [-12.22, -6.24, 32.24], [-14.64, -6.68, 30.36], [-12.98, -8.68, 28.76], [-12.28, -6.05, 26.82], [-8.89, -3.26, 37.98], [-10.53, -8.1, 36.25], [-9.78, -5.73, 33.72], [-9.02, -3.35, 32.24], [-11.47, -3.8, 30.3], [-9.5, -5.82, 27.19], [-8.9, -3.02, 26.97], [-8.1, -7.6, 37.98], [-4.14, -2.32, 36.25], [-8.98, -10.07, 33.72], [-8.22, -7.68, 32.24], [-10.62, -8.2, 30.44], [-3.42, -0.08, 28.58], [-7.96, -8.37, 26.73], [-15.28, -9.04, 37.98], [-11.32, -3.77, 36.25], [-10.58, -1.4, 33.72], [-15.41, -9.13, 32.24], [-6.64, -9.67, 30.46], [-10.65, -1.46, 28.62], [-15.38, -9.08, 27.23]], "largest_force_eV_per_A": 0.035}, "notes_on_the_results": {"warnings": ["Bi₄Se₃ has few states at its Fermi level, which its faces, strain or doping can therefore move, and it's calculated without spin–orbit coupling. On this k-mesh its slab shows a gap of 0.11 eV, within which that level is unsure, and the standard errors allow half of it.", "The joined cell has rearranged, moving an atom of Bi in Bi₄Se₃ by 1.4 Å, and another search could end elsewhere.", "The crystals have begun to react or mix, and the values include that. These atoms have lost at least half of their shortest bonds to their own crystal, and are bonded to the other: 1 Bi of Bi₄Se₃ (from Se to N)."]}, "run_times": ["structure search with the learned potential PET-MAD and D3 (241 atoms): 422 s on 16 vCPUs (Intel Xeon).", "r²SCAN+rVV10 potentials and edges of a bulk crystal in our DFT code (8 atoms): 4 s on 16 vCPUs (AMD EPYC).", "HSE06 band edges of a bulk crystal in our DFT code (8 atoms): 8 s on 16 vCPUs (AMD EPYC).", "r²SCAN+rVV10 relaxation of a slab in our DFT code, 5 runs (49 to 241 atoms): 25 to 820 s each on 16 vCPUs (Intel Xeon).", "r²SCAN+rVV10 single point of a slab in our DFT code, 2 runs (241 atoms): 515 to 647 s each on 60 vCPUs (Intel Xeon).", "r²SCAN+rVV10 single point of a slab in our DFT code, 3 runs (49 to 192 atoms): 64 to 391 s each on 16 vCPUs (Intel Xeon)."]}